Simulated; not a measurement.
{"material": "R3c LiNbO₃(11-20) on R-3 ZnSnF₆(11-20)", "family": "junctions of semiconductors and insulators", "design": {"substrate": "ZnSnF6", "film": "LiNbO3", "fit": 1}, "method": "One abrupt interface between two stoichiometric slabs in vacuum, at 0 K, with the film strained to the substrate. Indices are on the axes of each space group's standard setting. Each crystal was relaxed beforehand in r²SCAN+rVV10 in VASP. The learned potential PET-MAD ranked its faces and endings, and with D3 chose the arrangement, and but for magnetic metals and some other magnets set the film's thinning and inner displacements and each slab's far face, which DFT holds as they are. r²SCAN+rVV10 in our DFT code (PAW, 480 eV, dipole correction) relaxed up to 6 Å on each side of the interface, and the same atoms of each slab alone, for up to three pairs of endings. The values are those of the pair with the highest work of separation less the cost of its two cuts, which is the potential's less what the bare slabs gain in DFT. Band edges are those of the unstrained bulk crystals in HSE06, plus any spin–orbit shift from r²SCAN in VASP, lined up by the atoms' potentials in each slab's middle, and followed to the interface along any field there.", "check_against_measurements": {"summary": "The valence offsets were compared with published measurements on 103 pairs, whatever face was measured, and the conduction offsets on 40, many of them derived from measured gaps. They were 0.91 and 0.93 eV off (root mean square). Half of the valence offsets were within 0.38 eV, but 19 missed by over 1 eV, and the worst by 3.9 eV. Sorted afterwards, those with a face that is said to be made neutral by a partly filled plane, or with a warning of a field, did no better than predicting no change, and those with a gap of over 6 eV were about 1.2 eV off. The work and the dipole are unchecked. About a fifth of the library was added after this comparison: most of its magnets, ordered alloys and semimetals, every crystal of over 24 atoms, and those with Pr, Nd or a noble gas.", "properties": {"valence offset": {"bar": "missed, with a mean error in a change of 0.92 eV, against a bar of 0.35 and 1.76 for predicting no change", "least_change_taken_as_resolved": "0.95 eV"}, "conduction offset": {"bar": "missed, with a mean error in a change of 0.70 eV, against a bar of 0.35 and 1.42 for predicting no change", "least_change_taken_as_resolved": "0.95 eV"}}}, "known_limit": "Our DFT code often warns that a k-mesh, which is shifted off Γ, lacks the crystal's symmetry. For 107 bulk crystals with that warning, the HSE06 gaps were within 0.1 eV of VASP's. Its effect on the slabs is untested.", "warnings": ["Nothing tests how far the two crystals would react in time, or whether this interface could be grown. Other faces, endings or oxygen contents can give very different values."], "caution": "Some of these results are doubtful; see the notes after them.", "substrate": {"formula": "ZnSnF6", "space_group": "R-3", "lattice_lengths_A": [5.0, 5.0, 13.991], "face": "(11-20)", "cells_in_the_ending": 1, "outer_planes_before_relaxing": "F, F₂ at 0.8 Å, ZnSn at 1.6 Å, F₃ at 2.4 Å (the cut goes through a plane of F₃, and leaves it partly filled, with F)", "on_the_relaxed_bare_face": "each element's outermost atom lies at a depth of 0.0 Å for F, 1.6 Å for Sn and 2.0 Å for Zn", "hse06_gap_eV": 6.33, "r2scan_rvv10_gap_without_spin_orbit_coupling_eV": 4.55, "spin_orbit_coupling_included": true, "bare_ionisation_energy_eV": 12.01, "bare_electron_affinity_eV": 5.69}, "film": {"formula": "LiNbO3", "space_group": "R3c", "lattice_lengths_A": [5.112, 5.112, 13.817], "face": "(11-20)", "cells_in_the_ending": 1, "outer_planes_before_relaxing": "O, O at 0.7 Å, O at 1.0 Å, Li₂Nb₂ at 1.7 Å (the cut goes through a plane of O₃, and leaves it partly filled, with O)", "on_the_relaxed_bare_face": "each element's outermost atom lies at a depth of 0.0 Å for O, 1.2 Å for Nb and 1.6 Å for Li", "note": "The lattice lengths are the unstrained crystal's, and the bare levels the strained film's.", "hse06_gap_eV": 5.04, "r2scan_rvv10_gap_without_spin_orbit_coupling_eV": 4.02, "spin_orbit_coupling_included": true, "bare_ionisation_energy_eV": 9.1, "bare_electron_affinity_eV": 4.06}, "fit": "1 cell of LiNbO₃(11-20) on 1 of ZnSnF₆(11-20), with [1-10-1] along [1-10-1], in 40.4 Å² and 144 atoms; the film is strained by +1.3% and −2.2% in the plane and +0.4% along its normal", "values": {"valence_offset_eV": 1.57, "conduction_offset_eV": 0.28, "work_of_separation_J_per_m2": 0.98, "shortest_distance_across_A": 1.9, "interface_dipole_eV": -1.34, "alignment": "staggered (type II), with the lower conduction edge in ZnSnF₆ and the higher valence edge in LiNbO₃"}, "standard_errors": {"work_of_separation_J_per_m2": 0.05, "valence_offset_eV": 0.43, "conduction_offset_eV": 0.43, "interface_dipole_eV": 0.06, "shortest_distance_across_A": 0.01}, "definitions": {"valence_offset_eV": "The film's valence edge less the substrate's.", "conduction_offset_eV": "The film's conduction edge less the substrate's.", "work_of_separation_J_per_m2": "The energy to part the interface into two relaxed slabs, with the film still strained.", "shortest_distance_across_A": "The shortest distance between an atom of the substrate and one of the film.", "interface_dipole_eV": "How far joining raises the film's levels against the substrate's, from where a common vacuum level puts them.", "standard_errors": "Rough allowances for tied endings, a field in a slab, charge in r²SCAN's bands or a semimetal's gap on the k-mesh. They aren't statistical, and leave out the method's own error."}, "search": ["the learned potential PET-MAD, with D3's dispersion, relaxed 32 placings of 2 pairs of endings, and has a work of separation of 0.93 J/m² for this one", "ZnSnF₆ ends, before relaxing and in one cell of its face, in F, F₂ at 0.8 Å, ZnSn at 1.6 Å, F₃ at 2.4 Å (the cut goes through a plane of F₃, and leaves it partly filled, with F)", "LiNbO₃ ends, before relaxing and in one cell of its face, in O, O at 0.7 Å, O at 1.0 Å, Li₂Nb₂ at 1.7 Å (the cut goes through a plane of O₃, and leaves it partly filled, with O)"], "other_endings": ["in the same DFT with LiNbO₃ ending in O₂, O at 0.3 Å, Li₂Nb₂ at 1.0 Å, O₂ at 1.8 Å, which ranks 0.09 J/m² behind: valence offset +2.44 eV, conduction offset +1.15 eV, dipole −1.22 eV and work of separation 1.08 J/m², with a bare ionisation energy of 8.34 eV for LiNbO₃ and O–Zn nearest across (its joined cell's furthest atom, of F, moved 1.17 Å)", "another pair of endings ties with the first, in this ranking or in the potential's alone, so its values could have come first"], "bonding": "shortest distance across 1.90 Å (O–Zn, the film's atom first); contacts within 1.17 times their covalent radii and 0.7 Å of both atoms' shortest: O–Zn 2.5 per nm² at 1.90 Å, Nb–F 2.5 per nm² at 2.22 Å", "structure": {"cell_A": [[5.485, 0.0, 0.0], [0.927, 7.364, 0.0], [0.0, 0.0, 56.0]], "symbols": "F F F Zn Sn F F F F F F Zn Sn F F F F F F Zn Sn F F F F F F Zn Sn F F F F F F Zn Sn F F F F F F Zn Sn F F F F F F Zn Sn F F F F F F Zn Sn F F F O O O Li Li Nb Nb O O O O O O Li Li Nb Nb O O O O O O Li Li Nb Nb O O O O O O Li Li Nb Nb O O O O O O Li Li Nb Nb O O O O O O Li Li Nb Nb O O O O O O Li Li Nb Nb O O O O O O Li Li Nb Nb O O O", "substrate_atoms": 64, "positions_from_the_learned_potential_A": [[2.64, 7.1, 6.76], [5.36, 6.77, 7.65], [2.97, 2.0, 7.83], [3.32, 3.56, 8.8], [3.69, 7.36, 8.33], [3.31, 5.42, 8.98], [1.17, 0.51, 9.43], [5.13, 3.16, 9.41], [3.75, 0.47, 10.03], [2.21, 3.1, 10.34], [0.73, 5.46, 10.34], [5.47, 0.01, 10.95], [0.49, 3.68, 11.14], [5.67, 1.85, 11.78], [4.22, 4.21, 11.89], [2.6, 6.84, 11.98], [1.46, 4.23, 12.76], [5.33, 6.84, 12.62], [2.97, 1.82, 12.82], [3.21, 3.68, 13.56], [2.74, 0.0, 13.56], [3.44, 5.54, 14.3], [1.05, 0.55, 14.43], [4.93, 3.14, 14.46], [3.76, 0.54, 15.17], [2.16, 3.13, 15.19], [6.17, 5.5, 15.32], [0.0, 0.0, 16.06], [0.46, 3.68, 16.06], [0.24, 1.86, 16.8], [4.26, 4.23, 16.93], [2.65, 6.82, 16.96], [1.48, 4.22, 17.67], [5.36, 6.82, 17.69], [2.97, 1.82, 17.82], [3.21, 3.68, 18.56], [2.74, 0.0, 18.56], [3.44, 5.54, 19.3], [1.05, 0.55, 19.43], [4.93, 3.14, 19.46], [3.76, 0.54, 20.17], [2.16, 3.13, 20.19], [6.17, 5.5, 20.32], [0.0, 0.0, 21.06], [0.46, 3.68, 21.06], [0.24, 1.86, 21.81], [4.26, 4.22, 21.95], [2.64, 6.83, 22.0], [1.5, 4.21, 22.67], [5.39, 6.85, 22.74], [2.97, 1.81, 22.9], [3.21, 3.68, 23.59], [3.67, 7.34, 23.59], [3.52, 5.52, 24.29], [1.09, 0.49, 24.56], [4.96, 3.21, 24.45], [3.7, 0.42, 25.28], [2.17, 3.09, 25.23], [1.05, 5.49, 25.37], [6.36, 7.33, 26.1], [0.49, 3.72, 26.08], [5.57, 1.88, 26.68], [4.48, 4.65, 26.86], [1.6, 3.75, 27.81], [2.67, 7.0, 49.24], [2.13, 3.67, 48.61], [3.91, 1.38, 48.41], [0.23, 1.1, 47.57], [0.79, 4.61, 47.64], [3.86, 7.02, 47.98], [3.57, 3.19, 47.73], [4.38, 5.11, 47.81], [5.6, 2.9, 46.8], [1.76, 0.16, 46.63], [4.53, 0.04, 46.19], [2.86, 2.87, 46.04], [1.48, 5.08, 45.82], [3.38, 4.7, 44.97], [3.05, 0.97, 45.18], [0.89, 3.17, 45.13], [1.34, 6.84, 45.12], [0.94, 1.41, 44.46], [3.3, 6.5, 44.22], [4.94, 3.82, 44.14], [2.21, 3.8, 43.55], [6.03, 6.5, 43.46], [3.7, 1.4, 43.23], [0.29, 1.05, 42.57], [0.76, 4.73, 42.55], [4.11, 6.84, 42.57], [3.65, 3.15, 42.55], [4.16, 5.08, 41.88], [5.56, 2.81, 41.65], [1.74, 0.11, 41.57], [4.48, 0.11, 40.98], [2.82, 2.81, 40.9], [1.42, 5.08, 40.67], [3.5, 4.73, 40.0], [3.04, 1.05, 39.98], [0.91, 3.15, 40.01], [1.37, 6.84, 39.98], [0.96, 1.4, 39.32], [3.28, 6.5, 39.09], [4.95, 3.79, 39.0], [2.2, 3.79, 38.41], [6.03, 6.5, 38.33], [3.7, 1.4, 38.1], [0.29, 1.05, 37.43], [0.76, 4.73, 37.42], [4.11, 6.84, 37.44], [3.65, 3.15, 37.41], [4.16, 5.08, 36.75], [5.56, 2.81, 36.52], [1.74, 0.11, 36.44], [4.48, 0.11, 35.85], [2.82, 2.81, 35.77], [1.42, 5.08, 35.53], [3.5, 4.73, 34.87], [3.04, 1.05, 34.85], [0.91, 3.15, 34.87], [1.37, 6.84, 34.85], [0.96, 1.4, 34.19], [3.29, 6.49, 33.95], [4.95, 3.82, 33.91], [2.22, 3.81, 33.33], [6.03, 6.52, 33.19], [3.69, 1.36, 32.92], [0.3, 1.06, 32.38], [0.78, 4.73, 32.27], [4.06, 6.83, 32.29], [3.67, 3.17, 32.32], [4.23, 5.09, 31.59], [5.6, 2.81, 31.5], [2.52, 7.29, 31.38], [4.27, 0.15, 30.48], [2.81, 2.92, 30.72], [1.44, 5.07, 30.09], [3.45, 4.49, 29.73], [3.36, 1.6, 29.44], [0.79, 3.1, 29.74], [1.27, 6.96, 29.67], [1.33, 1.32, 29.25], [4.67, 3.17, 29.01], [0.87, 6.78, 27.93]], "relaxed_positions_A": [[2.64, 7.1, 6.76], [5.36, 6.77, 7.65], [2.97, 2.0, 7.83], [3.32, 3.56, 8.8], [3.69, 7.36, 8.33], [3.31, 5.42, 8.98], [1.17, 0.51, 9.43], [5.13, 3.16, 9.41], [3.75, 0.47, 10.03], [2.21, 3.1, 10.34], [0.73, 5.46, 10.34], [5.47, 0.01, 10.95], [0.49, 3.68, 11.14], [5.67, 1.85, 11.78], [4.22, 4.21, 11.89], [2.6, 6.84, 11.98], [1.46, 4.23, 12.76], [5.33, 6.84, 12.62], [2.97, 1.82, 12.82], [3.21, 3.68, 13.56], [2.74, 0.0, 13.56], [3.44, 5.54, 14.3], [1.05, 0.55, 14.43], [4.93, 3.14, 14.46], [3.76, 0.54, 15.17], [2.16, 3.13, 15.19], [6.17, 5.5, 15.32], [0.0, 0.0, 16.06], [0.46, 3.68, 16.06], [0.24, 1.86, 16.8], [4.26, 4.23, 16.93], [2.65, 6.82, 16.96], [1.48, 4.22, 17.67], [5.36, 6.82, 17.69], [2.97, 1.82, 17.82], [3.21, 3.68, 18.56], [2.74, 0.0, 18.56], [3.44, 5.54, 19.3], [1.05, 0.55, 19.43], [4.93, 3.14, 19.46], [3.76, 0.54, 20.17], [2.16, 3.13, 20.19], [6.17, 5.5, 20.32], [0.0, 0.0, 21.06], [0.46, 3.68, 21.06], [0.25, 1.86, 21.79], [4.26, 4.21, 21.93], [2.64, 6.83, 21.97], [1.51, 4.22, 22.65], [5.37, 6.85, 22.71], [2.97, 1.8, 22.88], [3.21, 3.67, 23.59], [3.67, 7.34, 23.57], [3.52, 5.52, 24.26], [1.09, 0.49, 24.54], [4.97, 3.21, 24.42], [3.71, 0.42, 25.24], [2.15, 3.08, 25.2], [1.05, 5.48, 25.34], [6.36, 7.32, 26.09], [0.48, 3.72, 26.06], [5.55, 1.88, 26.66], [4.46, 4.66, 26.8], [1.59, 3.77, 27.77], [2.66, 7.0, 49.24], [2.12, 3.67, 48.61], [3.9, 1.38, 48.41], [0.23, 1.11, 47.57], [0.78, 4.61, 47.64], [3.85, 7.02, 47.98], [3.56, 3.19, 47.73], [4.38, 5.11, 47.81], [5.59, 2.9, 46.8], [1.76, 0.17, 46.63], [4.52, 0.04, 46.2], [2.86, 2.87, 46.04], [1.48, 5.08, 45.82], [3.37, 4.7, 44.98], [3.04, 0.98, 45.19], [0.89, 3.17, 45.14], [1.34, 6.84, 45.12], [0.93, 1.42, 44.46], [3.29, 6.5, 44.22], [4.93, 3.82, 44.15], [2.2, 3.81, 43.56], [6.02, 6.5, 43.47], [3.69, 1.4, 43.23], [0.29, 1.05, 42.57], [0.75, 4.73, 42.55], [4.11, 6.84, 42.57], [3.65, 3.16, 42.55], [4.16, 5.08, 41.89], [5.56, 2.82, 41.66], [1.73, 0.11, 41.57], [4.48, 0.11, 40.98], [2.81, 2.82, 40.9], [1.42, 5.08, 40.67], [3.49, 4.73, 40.0], [3.03, 1.05, 39.99], [0.9, 3.16, 40.01], [1.37, 6.84, 39.98], [0.95, 1.4, 39.32], [3.28, 6.5, 39.09], [4.94, 3.79, 39.01], [2.2, 3.79, 38.42], [6.02, 6.5, 38.33], [3.69, 1.4, 38.1], [0.29, 1.05, 37.44], [0.75, 4.73, 37.42], [4.11, 6.84, 37.44], [3.65, 3.16, 37.42], [4.16, 5.08, 36.75], [5.56, 2.82, 36.52], [1.73, 0.11, 36.44], [4.48, 0.11, 35.85], [2.81, 2.82, 35.77], [1.42, 5.08, 35.54], [3.49, 4.73, 34.87], [3.03, 1.05, 34.85], [0.9, 3.16, 34.88], [1.37, 6.84, 34.85], [0.95, 1.4, 34.19], [3.28, 6.49, 33.94], [4.94, 3.81, 33.9], [2.21, 3.81, 33.31], [6.02, 6.52, 33.19], [3.69, 1.37, 32.91], [0.3, 1.06, 32.38], [0.78, 4.75, 32.26], [4.06, 6.84, 32.28], [3.67, 3.17, 32.31], [4.24, 5.09, 31.58], [5.6, 2.81, 31.47], [2.51, 7.28, 31.36], [4.27, 0.14, 30.47], [2.82, 2.94, 30.7], [1.44, 5.07, 30.07], [3.48, 4.5, 29.74], [3.37, 1.62, 29.42], [0.8, 3.11, 29.73], [1.27, 6.97, 29.65], [1.35, 1.33, 29.24], [4.68, 3.19, 28.98], [0.88, 6.79, 27.91]], "largest_force_eV_per_A": 0.022}, "notes_on_the_results": {"warnings": ["ZnSnF₆'s bare levels, and so the dipole, are those of its partly filled plane, and may be far from a real surface's. So may the line-up, where the crystals hardly bond.", "LiNbO₃'s bare levels, and so the dipole, are those of its partly filled plane, and may be far from a real surface's. So may the line-up, where the crystals hardly bond."]}, "run_times": ["structure search with the learned potential PET-MAD and D3 (144 atoms): 567 s on 16 vCPUs (AMD EPYC).", "r²SCAN+rVV10 potentials and edges of a bulk crystal in our DFT code, 2 runs (8 to 10 atoms): 4 to 6 s each on 16 vCPUs (AMD EPYC).", "HSE06 band edges of a bulk crystal in our DFT code, 2 runs (8 to 10 atoms): 9 to 13 s each on 16 vCPUs (AMD EPYC).", "r²SCAN+rVV10 relaxation of a slab in our DFT code, 5 runs (64 to 144 atoms): 65 to 452 s each on 16 vCPUs (AMD EPYC, Intel Xeon).", "r²SCAN+rVV10 single point of a slab in our DFT code, 5 runs (64 to 144 atoms): 28 to 129 s each on 16 vCPUs (AMD EPYC, Intel Xeon)."]}